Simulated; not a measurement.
{"material": "P6₃/mmc Tb(0001) on P4₂/mnm SnO₂(100)", "family": "metals on semiconductors and insulators", "design": {"substrate": "SnO2", "film": "Tb", "fit": 1}, "method": "One abrupt interface between two stoichiometric slabs in vacuum, at 0 K, with the film strained to the substrate. Indices are on the axes of each space group's standard setting. Each crystal was relaxed beforehand in r²SCAN+rVV10 in VASP. The learned potential PET-MAD ranked its faces and endings, and with D3 chose the arrangement, and but for magnetic metals and some other magnets set the film's thinning and inner displacements and each slab's far face, which DFT holds as they are. r²SCAN+rVV10 in our DFT code (PAW, 480 eV, dipole correction) relaxed up to 6 Å on each side of the interface, and the same atoms of each slab alone, for up to three pairs of endings. The values are those of the pair with the highest work of separation less the cost of its two cuts, which is the potential's less what the bare slabs gain in DFT. Band edges are those of the unstrained bulk crystals in HSE06, plus any spin–orbit shift from r²SCAN in VASP, lined up by the atoms' potentials in each slab's middle, and followed to the interface along any field there.", "check_against_measurements": {"summary": "The barriers were compared with published measurements on 249 pairs, whatever face was measured and with a pair's two barriers related by its measured gap, and were 0.45 eV off for electrons and 0.53 for holes (root mean square), with the largest misses on wide gaps. Their differences between two substrates under one metal beat predicting none, though for electrons only narrowly without the gaps of over 5 eV, but those between two metals on one substrate didn't: they were 0.44 eV off against 0.38, though 70% of those measured at 0.2 eV or more had the right sign. The works were compared with those of 62 pairs, mostly from liquid drops on ceramics or glass and then raised by 28% (the median by which the solid metals' calculated surface energies exceed their liquids' measured surface tensions), and were 0.76 J/m² too high on average, most of all on nitrides, SiC and diamond, and their differences were worse than predicting none (1.04 against 0.54 J/m²). The dipole is unchecked. Where two metals' barriers were calculated to differ by 0.65 eV or more, the measured difference was typically a third of that, so a ranking of metals is the calculation's, and may not hold in real contacts. The 25 electron barriers that were calculated at 0.6 eV or less, with 1.5 eV or more for holes, were 0.5 eV too low on average. About a fifth of the library was added after this comparison: most of its magnets, ordered alloys and semimetals, every crystal of over 24 atoms, and those with Pr, Nd or a noble gas. Eleven electron barriers with those metals, seven of them Cr's, were then 0.77 eV off, or 0.43 without Cr on BN, which was 2.2 eV too low. Three more were stopped unfinished.", "properties": {"electron barrier": {"bar": "missed, with an error in a change of substrate of 0.63 eV, against a bar of 0.40 and 1.31 for predicting no change", "least_change_taken_as_resolved": "0.65 eV"}, "hole barrier": {"bar": "missed, with an error in a change of substrate of 0.80 eV, against a bar of 0.40 and 1.71 for predicting no change", "least_change_taken_as_resolved": "0.8 eV"}}, "failed": {"a barrier's change between two metals on one substrate": "an error of 0.44 eV, against a bar of 0.40 and 0.38 for predicting no change", "work of separation": "an error in a change of 1.04 J/m², against a bar of 0.45 and 0.54 for predicting no change"}}, "known_limit": "Against measurements of liquid metals on crystals with a gap, this method's works of separation did worse than predicting no change. They are those of ideal, clean faces, and can be many times the measured ones, above all on diamond, SiC and nitrides. Where our DFT code holds a lanthanide's 4f shell in the core, it uses pslibrary's PAW files with an added f projector. That projector was set by agreement with VASP, so a repeat in VASP isn't wholly independent.", "warnings": ["The 4f electrons of Tb are held in the core, as for a trivalent atom, by pslibrary's PAW files with an added f projector that was set by agreement with VASP.", "Nothing tests how far the two crystals would react in time, or whether this interface could be grown. Other faces, endings or oxygen contents can give very different values."], "caution": "Some of these results are doubtful; see the notes after them.", "substrate": {"formula": "SnO2", "space_group": "P4_2/mnm", "lattice_lengths_A": [4.752, 4.752, 3.205], "face": "(100)", "cells_in_the_ending": 1, "outer_planes_before_relaxing": "O, Sn at 0.9 Å, O at 1.8 Å, O at 2.4 Å", "on_the_relaxed_bare_face": "each element's outermost atom lies at a depth of 0.0 Å for O and 1.0 Å for Sn", "hse06_gap_eV": 2.85, "r2scan_rvv10_gap_without_spin_orbit_coupling_eV": 1.75, "spin_orbit_coupling_included": true, "bare_ionisation_energy_eV": 9.29, "bare_electron_affinity_eV": 6.43}, "film": {"formula": "Tb", "space_group": "P6_3/mmc", "lattice_lengths_A": [3.636, 3.636, 5.632], "face": "(0001)", "cells_in_the_ending": 1, "outer_planes_before_relaxing": "Tb, Tb at 2.8 Å", "note": "The lattice lengths are the unstrained crystal's, and the bare levels the strained film's.", "bare_work_function_eV": 3.28}, "fit": "5 cells of Tb(0001) on 4 of SnO₂(100), with [1-100] along [001], in 60.9 Å² and 121 atoms; the film is strained by +4.5% and +1.8% in the plane and −2.0% along its normal", "values": {"electron_barrier_eV": -0.78, "hole_barrier_eV": 3.64, "work_of_separation_J_per_m2": 5.22, "shortest_distance_across_A": 2.14, "interface_dipole_eV": -2.37}, "standard_errors": {"electron_barrier_eV": 0.78, "hole_barrier_eV": 0.78, "interface_dipole_eV": 0.78}, "definitions": {"electron_barrier_eV": "The substrate's conduction edge less the Fermi level.", "hole_barrier_eV": "The Fermi level less the substrate's valence edge.", "work_of_separation_J_per_m2": "The energy to part the interface into two relaxed slabs, with the film still strained.", "shortest_distance_across_A": "The shortest distance between an atom of the substrate and one of the film.", "interface_dipole_eV": "How far joining raises the film's levels against the substrate's, from where a common vacuum level puts them.", "standard_errors": "Rough allowances for tied endings, a field in a slab, charge in r²SCAN's bands or a semimetal's gap on the k-mesh. They aren't statistical, and leave out the method's own error."}, "search": ["the learned potential PET-MAD, with D3's dispersion, relaxed 32 placings, and has a work of separation of 5.48 J/m² for this one", "SnO₂ ends, before relaxing and in one cell of its face, in O, Sn at 0.9 Å, O at 1.8 Å, O at 2.4 Å", "Tb ends, before relaxing and in one cell of its face, in Tb, Tb at 2.8 Å", "the potential has no spin, and was given Y in place of Tb"], "other_endings": [], "bonding": "shortest distance across 2.14 Å (Tb–O, the film's atom first); contacts within 1.17 times their covalent radii and 0.7 Å of both atoms' shortest: Tb–O 19.7 per nm² at 2.14–2.22 Å", "structure": {"cell_A": [[-6.41, 0.0, 0.0], [-3.205, -9.504, 0.0], [0.0, 0.0, 46.08]], "symbols": "O Sn O O Sn O O Sn O O Sn O O Sn O O Sn O O Sn O O Sn O O Sn O O Sn O O Sn O O Sn O O Sn O O Sn O O Sn O O Sn O O Sn O O Sn O O Sn O O Sn O O Sn O O Sn O O Sn O O Sn O O Sn O O Sn O O Sn O O Sn O O Sn O O Sn O O Sn O O Sn O Tb Tb Tb Tb Tb Tb Tb Tb Tb Tb Tb Tb Tb Tb Tb Tb Tb Tb Tb Tb Tb Tb Tb Tb Tb", "substrate_atoms": 96, "positions_from_the_learned_potential_A": [[-6.41, -3.03, 6.86], [-4.81, -2.43, 7.89], [-6.41, -1.33, 8.75], [-4.81, -3.78, 9.41], [-6.41, -4.75, 10.29], [-4.81, -0.93, 11.2], [-6.41, -3.3, 11.75], [-4.81, -2.38, 12.66], [-6.41, -1.45, 13.59], [-4.81, -3.83, 14.12], [-6.41, -4.75, 15.04], [-4.81, -0.92, 15.96], [-6.41, -3.3, 16.49], [-4.81, -2.38, 17.42], [-6.41, -1.45, 18.34], [-4.81, -3.83, 18.87], [-6.41, -4.75, 19.79], [-4.8, -0.89, 20.76], [-6.41, -3.31, 21.29], [-4.8, -2.37, 22.15], [-6.41, -1.47, 23.14], [-4.79, -3.78, 23.67], [-6.41, -4.73, 24.56], [-4.97, -2.07, 27.35], [-3.21, -3.03, 6.86], [-1.6, -2.43, 7.89], [-3.2, -1.33, 8.75], [-1.6, -3.78, 9.41], [-3.21, -4.75, 10.29], [-1.6, -0.93, 11.2], [-3.2, -3.3, 11.75], [-1.6, -2.38, 12.66], [-3.2, -1.45, 13.59], [-1.6, -3.83, 14.12], [-3.2, -4.75, 15.04], [-1.6, -0.92, 15.96], [-3.2, -3.3, 16.49], [-1.6, -2.38, 17.42], [-3.2, -1.45, 18.34], [-1.6, -3.83, 18.87], [-3.2, -4.75, 19.79], [-1.6, -0.89, 20.77], [-3.2, -3.3, 21.28], [-1.61, -2.37, 22.15], [-3.21, -1.46, 23.16], [-1.62, -3.78, 23.69], [-3.2, -4.77, 24.55], [-1.82, -3.85, 27.53], [-6.41, -7.78, 6.86], [-4.81, -7.18, 7.89], [-6.41, -6.08, 8.75], [-4.81, -8.53, 9.41], [-6.41, -9.5, 10.29], [-4.81, -5.68, 11.2], [-6.41, -8.05, 11.75], [-4.81, -7.13, 12.66], [-6.41, -6.2, 13.59], [-4.81, -8.58, 14.12], [-3.2, 0.0, 15.04], [-4.81, -5.68, 15.96], [-6.41, -8.05, 16.49], [-4.81, -7.13, 17.42], [-6.41, -6.2, 18.34], [-4.81, -8.58, 18.87], [-3.2, 0.0, 19.79], [-4.81, -5.65, 20.76], [-6.41, -8.06, 21.28], [-4.81, -7.13, 22.15], [-6.41, -6.22, 23.14], [-4.82, -8.53, 23.7], [-3.2, -0.01, 24.62], [-5.03, -5.84, 27.59], [-3.21, -7.78, 6.86], [-8.01, -7.18, 7.89], [-3.2, -6.08, 8.75], [-8.01, -8.53, 9.41], [-3.21, -9.5, 10.29], [-8.01, -5.68, 11.2], [-3.2, -8.05, 11.75], [-8.01, -7.13, 12.66], [-3.2, -6.2, 13.59], [-8.01, -8.58, 14.12], [0.0, 0.0, 15.04], [-8.01, -5.68, 15.96], [-3.2, -8.05, 16.49], [-8.01, -7.13, 17.42], [-3.2, -6.2, 18.34], [-8.01, -8.58, 18.87], [0.0, 0.0, 19.79], [-8.01, -5.65, 20.76], [-3.2, -8.08, 21.29], [-8.01, -7.13, 22.15], [-3.2, -6.23, 23.12], [-7.99, -8.54, 23.7], [-3.21, -9.5, 24.55], [-8.18, -7.64, 27.34], [-6.02, -7.68, 39.22], [-7.06, -5.78, 36.55], [-6.02, -7.67, 33.75], [-7.1, -5.76, 31.05], [-6.13, -7.63, 27.96], [-6.02, -0.08, 39.22], [-3.85, -7.68, 36.55], [-6.02, -0.07, 33.75], [-3.83, -7.71, 30.96], [-5.86, -0.1, 27.73], [-6.02, -3.88, 39.22], [-7.06, -1.97, 36.55], [-6.02, -3.87, 33.75], [-7.05, -1.93, 30.96], [-6.07, -3.9, 27.8], [-2.81, -1.98, 39.22], [-3.85, -0.07, 36.55], [-2.82, -1.97, 33.75], [-3.79, -0.08, 30.98], [-2.9, -2.05, 27.9], [-2.81, -5.78, 39.22], [-3.85, -3.87, 36.55], [-2.82, -5.77, 33.75], [-3.89, -3.89, 31.05], [-2.86, -5.79, 27.73]], "relaxed_positions_A": [[-6.41, -3.03, 6.86], [-4.81, -2.43, 7.89], [-6.41, -1.33, 8.75], [-4.81, -3.78, 9.41], [-6.41, -4.75, 10.29], [-4.81, -0.93, 11.2], [-6.41, -3.3, 11.75], [-4.81, -2.38, 12.66], [-6.41, -1.45, 13.59], [-4.81, -3.83, 14.12], [-6.41, -4.75, 15.04], [-4.81, -0.92, 15.96], [-6.41, -3.3, 16.49], [-4.81, -2.38, 17.42], [-6.41, -1.45, 18.34], [-4.81, -3.83, 18.87], [-6.41, -4.75, 19.79], [-4.81, -0.91, 20.75], [-6.42, -3.31, 21.28], [-4.81, -2.36, 22.16], [-6.42, -1.46, 23.14], [-4.82, -3.79, 23.67], [-6.44, -4.74, 24.56], [-4.94, -2.09, 27.29], [-3.21, -3.03, 6.86], [-1.6, -2.43, 7.89], [-3.2, -1.33, 8.75], [-1.6, -3.78, 9.41], [-3.21, -4.75, 10.29], [-1.6, -0.93, 11.2], [-3.2, -3.3, 11.75], [-1.6, -2.38, 12.66], [-3.2, -1.45, 13.59], [-1.6, -3.83, 14.12], [-3.2, -4.75, 15.04], [-1.6, -0.92, 15.96], [-3.2, -3.3, 16.49], [-1.6, -2.38, 17.42], [-3.2, -1.45, 18.34], [-1.6, -3.83, 18.87], [-3.2, -4.75, 19.79], [-1.61, -0.91, 20.74], [-3.21, -3.3, 21.27], [-1.62, -2.36, 22.16], [-3.22, -1.45, 23.16], [-1.63, -3.78, 23.68], [-3.23, -4.75, 24.55], [-1.77, -3.85, 27.42], [-6.41, -7.78, 6.86], [-4.81, -7.18, 7.89], [-6.41, -6.08, 8.75], [-4.81, -8.53, 9.41], [-6.41, -9.5, 10.29], [-4.81, -5.68, 11.2], [-6.41, -8.05, 11.75], [-4.81, -7.13, 12.66], [-6.41, -6.2, 13.59], [-4.81, -8.58, 14.12], [-3.2, 0.0, 15.04], [-4.81, -5.68, 15.96], [-6.41, -8.05, 16.49], [-4.81, -7.13, 17.42], [-6.41, -6.2, 18.34], [-4.81, -8.58, 18.87], [-3.2, 0.0, 19.79], [-4.81, -5.67, 20.74], [-6.42, -8.07, 21.28], [-4.82, -7.14, 22.16], [-6.42, -6.21, 23.12], [-4.84, -8.53, 23.73], [-3.25, 0.0, 24.65], [-4.98, -5.83, 27.48], [-3.21, -7.78, 6.86], [-8.01, -7.18, 7.89], [-3.2, -6.08, 8.75], [-8.01, -8.53, 9.41], [-3.21, -9.5, 10.29], [-8.01, -5.68, 11.2], [-3.2, -8.05, 11.75], [-8.01, -7.13, 12.66], [-3.2, -6.2, 13.59], [-8.01, -8.58, 14.12], [0.0, 0.0, 15.04], [-8.01, -5.68, 15.96], [-3.2, -8.05, 16.49], [-8.01, -7.13, 17.42], [-3.2, -6.2, 18.34], [-8.01, -8.58, 18.87], [0.0, 0.0, 19.79], [-8.02, -5.67, 20.74], [-3.22, -8.08, 21.28], [-8.02, -7.13, 22.16], [-3.22, -6.22, 23.11], [-8.03, -8.52, 23.7], [-3.22, -9.49, 24.58], [-8.14, -7.63, 27.27], [-5.93, -7.7, 39.26], [-6.97, -5.79, 36.58], [-5.93, -7.68, 33.78], [-7.01, -5.74, 31.09], [-6.09, -7.59, 28.0], [-5.93, -0.09, 39.26], [-3.76, -7.69, 36.58], [-5.93, -0.08, 33.78], [-3.67, -7.7, 31.04], [-5.74, -0.1, 27.78], [-5.93, -3.9, 39.26], [-6.97, -1.99, 36.58], [-5.93, -3.88, 33.78], [-6.89, -1.95, 31.04], [-6.03, -3.91, 27.8], [-2.72, -2.0, 39.26], [-3.76, -0.09, 36.58], [-2.73, -1.98, 33.78], [-3.63, -0.08, 30.97], [-2.86, -2.08, 27.93], [-2.72, -5.8, 39.26], [-3.76, -3.89, 36.58], [-2.73, -5.78, 33.78], [-3.79, -3.91, 31.09], [-2.81, -5.79, 27.74]], "largest_force_eV_per_A": 0.046}, "notes_on_the_results": {"warnings": ["The Fermi level has reached r²SCAN's own conduction band, whose carriers hold it back, so the barriers are less sure. The edges are read just behind the relaxed atoms.", "A negative barrier's size isn't reliable, since the edges were corrected after the charge had settled, and the k-mesh misses the band's extremum. It means that there is little or no barrier, and that the other is about the gap.", "The joined cell has rearranged, moving an atom of O in SnO₂ by 3.5 Å, and another search could end elsewhere.", "The crystals have begun to react or mix, and the values include that. These atoms have lost at least half of their shortest bonds to their own crystal, and are bonded to the other: 4 O of SnO₂ (from Sn to Tb)."]}, "run_times": ["structure search with the learned potential PET-MAD and D3 (121 atoms): 332 s on 16 vCPUs (AMD EPYC).", "r²SCAN+rVV10 potentials and edges of a bulk crystal in our DFT code (6 atoms): 6 s on 16 vCPUs (Intel Xeon).", "HSE06 band edges of a bulk crystal in our DFT code (6 atoms): 5 s on 16 vCPUs (AMD EPYC).", "r²SCAN+rVV10 relaxation of a slab in our DFT code, 2 runs (96 to 121 atoms): 86 to 347 s each on 16 vCPUs (AMD EPYC).", "r²SCAN+rVV10 single point of a slab in our DFT code, 2 runs (96 to 121 atoms): 236 to 364 s each on 16 vCPUs (AMD EPYC, Intel Xeon).", "r²SCAN+rVV10 relaxation of a slab in our DFT code (25 atoms): 107 s on 16 vCPUs (Intel Xeon).", "r²SCAN+rVV10 single point of a slab in our DFT code (25 atoms): 119 s on 16 vCPUs (AMD EPYC)."]}